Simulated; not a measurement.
{"material": "Pna2₁ MgSiN₂(010) on Fd-3m C(110)", "family": "junctions of semiconductors and insulators", "design": {"substrate": "C", "film": "MgSiN2", "fit": 1}, "method": "One abrupt interface between two stoichiometric slabs in vacuum, at 0 K, with the film strained to the substrate. Indices are on the axes of each space group's standard setting. Each crystal was relaxed beforehand in r²SCAN+rVV10 in VASP. The learned potential PET-MAD ranked its faces and endings, and with D3 chose the arrangement, and but for magnetic metals and some other magnets set the film's thinning and inner displacements and each slab's far face, which DFT holds as they are. r²SCAN+rVV10 in our DFT code (PAW, 480 eV, dipole correction) relaxed up to 6 Å on each side of the interface, and the same atoms of each slab alone, for up to three pairs of endings. The values are those of the pair with the highest work of separation less the cost of its two cuts, which is the potential's less what the bare slabs gain in DFT. A bare slab of diamond, Si, Ge or SiC is then run again, as a single point, from alternating spins on its atoms that lack a fourth neighbour. If that lowers it by over 0.02 J/m², the joined cell is run from the same start. A cell that spin lowers by over 0.005 J/m², and leaves with a force of over 0.3 eV/Å, is relaxed again with it, and each cell's lowest state counts. That is done for the first pair of endings, and for any other that trails it by less than the first's bare slabs gain plus 0.15 J/m², and their ranking then counts each joined cell's gain too. Band edges are those of the unstrained bulk crystals in HSE06, plus any spin–orbit shift, lined up by the atoms' potentials in each slab's middle, and followed to the interface along any field there.", "check_against_measurements": {"summary": "The valence offsets were compared with published measurements on 103 pairs, whatever face was measured, and the conduction offsets on 40, many of them derived from measured gaps. They were 0.91 and 0.93 eV off (root mean square). Half of the valence offsets were within 0.38 eV, but 19 missed by over 1 eV, and the worst by 3.9 eV. Sorted afterwards, those with a face that is said to be made neutral by a partly filled plane, or with a warning of a field, did no better than predicting no change, and those with a gap of over 6 eV were about 1.2 eV off. The work and the dipole are unchecked. About a fifth of the library was added after this comparison: most of its magnets, ordered alloys and semimetals, every crystal of over 24 atoms, and those with Pr, Nd or a noble gas.", "properties": {"valence offset": {"bar": "missed, with a mean error in a change of 0.92 eV, against a bar of 0.35 and 1.76 for predicting no change", "least_change_taken_as_resolved": "0.95 eV"}, "conduction offset": {"bar": "missed, with a mean error in a change of 0.70 eV, against a bar of 0.35 and 1.42 for predicting no change", "least_change_taken_as_resolved": "0.95 eV"}}}, "known_limit": "Our DFT code often warns that a k-mesh, which is shifted off Γ, lacks the crystal's symmetry. For 107 bulk crystals with that warning, the HSE06 gaps were within 0.1 eV of VASP's. Its effect on the slabs is untested.", "warnings": ["Nothing tests how far the two crystals would react in time, or whether this interface could be grown. Other faces, endings or oxygen contents can give very different values."], "caution": "Some of these results are doubtful; see the notes after them.", "substrate": {"formula": "C", "space_group": "Fd-3m", "lattice_lengths_A": [3.559, 3.559, 3.559], "face": "(110)", "cells_in_the_ending": 1, "outer_planes_before_relaxing": "C₂, C₂ at 1.3 Å, C₂ at 2.5 Å", "hse06_gap_eV": 5.3, "r2scan_rvv10_gap_without_spin_orbit_coupling_eV": 4.34, "spin_orbit_coupling_included": false, "bare_ionisation_energy_eV": 6.66, "bare_electron_affinity_eV": 1.35}, "film": {"formula": "MgSiN2", "space_group": "Pna2_1", "lattice_lengths_A": [5.261, 6.445, 4.974], "face": "(010)", "cells_in_the_ending": 1, "outer_planes_before_relaxing": "MgSiN, N at 0.4 Å, MgSiN at 1.7 Å, N at 2.0 Å", "on_the_relaxed_bare_face": "each element's outermost atom lies at a depth of 0.0 Å for N, 0.2 Å for Mg and 0.5 Å for Si", "note": "The lattice lengths are the unstrained crystal's, and the bare levels the strained film's.", "hse06_gap_eV": 5.59, "r2scan_rvv10_gap_without_spin_orbit_coupling_eV": 4.77, "spin_orbit_coupling_included": false, "bare_ionisation_energy_eV": 6.58, "bare_electron_affinity_eV": 0.99}, "fit": "2 cells of MgSiN₂(010) on 6 of C(110), with [001] along [1-10], in 53.7 Å² and 240 atoms; the film is strained by +1.5% and +1.2% in the plane and −1.0% along its normal", "values": {"valence_offset_eV": -1.18, "conduction_offset_eV": -0.89, "work_of_separation_J_per_m2": 1.97, "shortest_distance_across_A": 1.48, "interface_dipole_eV": -1.25, "alignment": "staggered (type II), with the lower conduction edge in MgSiN₂ and the higher valence edge in C"}, "standard_errors": {"work_of_separation_J_per_m2": 0.06, "valence_offset_eV": 0.08, "conduction_offset_eV": 0.08, "interface_dipole_eV": 0.06, "shortest_distance_across_A": 0.02}, "definitions": {"valence_offset_eV": "The film's valence edge less the substrate's.", "conduction_offset_eV": "The film's conduction edge less the substrate's.", "work_of_separation_J_per_m2": "The energy to part the interface into two relaxed slabs, with the film still strained.", "shortest_distance_across_A": "The shortest distance between an atom of the substrate and one of the film.", "interface_dipole_eV": "How far joining raises the film's levels against the substrate's, from where a common vacuum level puts them.", "standard_errors": "Rough allowances for tied endings, a field in a slab, charge in r²SCAN's bands or a semimetal's gap on the k-mesh. They aren't statistical, and leave out the method's own error."}, "search": ["the learned potential PET-MAD, with D3's dispersion, relaxed 32 placings of 2 pairs of endings, and has a work of separation of 2.25 J/m² for this one", "C ends, before relaxing and in one cell of its face, in C₂, C₂ at 1.3 Å, C₂ at 2.5 Å", "MgSiN₂ ends, before relaxing and in one cell of its face, in MgSiN, N at 0.4 Å, MgSiN at 1.7 Å, N at 2.0 Å", "the far face of C, away from the interface, is capped with hydrogen, which the count of atoms includes"], "other_endings": ["in the same DFT with MgSiN₂ ending in another arrangement of the same planes, which ranks 0.06 J/m² behind: valence offset −1.02 eV, conduction offset −0.74 eV, dipole −1.12 eV and work of separation 2.09 J/m², with a bare ionisation energy of 6.55 eV for MgSiN₂ and N–C nearest across (its joined cell's furthest atom, of Si, moved 0.96 Å; less sure, for next to no gap in the joined cell, states deep in a bare slab's gap and the start of a reaction or of mixing)", "another pair of endings ties with the first, in this ranking, in that before the spins were tried, or in the potential's alone, so its values could have come first"], "bonding": "shortest distance across 1.48 Å (N–C, the film's atom first); contacts within 1.17 times their covalent radii and 0.7 Å of both atoms' shortest: N–C 5.6 per nm² at 1.48–1.59 Å, Si–C 5.6 per nm² at 1.86–2.06 Å, Mg–C 7.4 per nm² at 2.12–2.38 Å", "structure": {"cell_A": [[5.033, 0.0, 0.0], [0.0, 10.676, 0.0], [0.0, 0.0, 46.08]], "symbols": "C C C C C C C C C C C C C C C C C C C C C C H H C C C C C C C C C C C C C C C C C C C C C C H H C C C C C C C C C C C C C C C C C C C C C C H H C C C C C C C C C C C C C C C C C C C C C C H H C C C C C C C C C C C C C C C C C C C C C C H H C C C C C C C C C C C C C C C C C C C C C C H H N Si Mg N N Mg Si N N Si Mg N N Mg Si N N Si Mg N N Mg Si N N Si Mg N N Mg Si N N Si Mg N N Mg Si N N Si Mg N N Mg Si N N Si Mg N N Mg Si N N Si Mg N N Mg Si N N Si Mg N N Mg Si N N Si Mg N N Mg Si N N Si Mg N N Mg Si N N Si Mg N N Mg Si N", "substrate_atoms": 144, "positions_from_the_learned_potential_A": [[1.26, 2.65, 7.57], [5.03, 1.8, 7.57], [5.03, 0.89, 8.8], [1.26, 0.0, 8.8], [1.26, 2.67, 10.05], [0.0, 1.78, 10.05], [0.0, 0.89, 11.31], [1.26, 0.0, 11.31], [1.26, 2.67, 12.57], [0.0, 1.78, 12.57], [0.0, 0.89, 13.82], [1.26, 0.0, 13.82], [1.26, 2.67, 15.08], [0.0, 1.78, 15.08], [0.0, 0.89, 16.34], [1.26, 0.0, 16.34], [1.26, 2.67, 17.6], [5.03, 1.77, 17.59], [5.01, 0.84, 18.87], [1.25, 10.66, 18.89], [1.23, 2.49, 19.93], [5.0, 1.82, 19.95], [1.26, 3.25, 6.66], [5.03, 1.2, 6.66], [1.26, 6.21, 7.57], [5.03, 5.36, 7.57], [5.03, 4.44, 8.8], [1.26, 3.56, 8.8], [1.26, 6.23, 10.05], [0.0, 5.34, 10.05], [0.0, 4.45, 11.31], [1.26, 3.56, 11.31], [1.26, 6.23, 12.57], [0.0, 5.34, 12.57], [0.0, 4.45, 13.82], [1.26, 3.56, 13.82], [1.26, 6.23, 15.08], [0.0, 5.34, 15.08], [0.0, 4.45, 16.34], [1.26, 3.56, 16.34], [1.26, 6.24, 17.59], [5.03, 5.34, 17.6], [0.0, 4.41, 18.89], [1.26, 3.6, 18.88], [1.29, 6.2, 20.02], [0.04, 5.51, 19.93], [1.26, 6.81, 6.66], [5.03, 4.76, 6.66], [1.26, 9.77, 7.57], [5.03, 8.91, 7.57], [5.03, 8.0, 8.8], [1.26, 7.12, 8.8], [1.26, 9.79, 10.05], [0.0, 8.9, 10.05], [0.0, 8.01, 11.31], [1.26, 7.12, 11.31], [1.26, 9.79, 12.57], [0.0, 8.9, 12.57], [0.0, 8.01, 13.82], [1.26, 7.12, 13.82], [1.26, 9.79, 15.08], [0.0, 8.9, 15.08], [0.0, 8.01, 16.34], [1.26, 7.12, 16.34], [1.25, 9.78, 17.61], [0.0, 8.9, 17.58], [0.02, 8.05, 18.86], [1.28, 7.14, 18.84], [1.22, 9.76, 20.2], [5.02, 8.93, 20.12], [1.26, 10.37, 6.66], [5.03, 8.31, 6.66], [3.77, 2.65, 7.57], [2.52, 1.8, 7.57], [2.52, 0.89, 8.8], [3.77, 0.0, 8.8], [3.77, 2.67, 10.05], [2.52, 1.78, 10.05], [2.52, 0.89, 11.31], [3.77, 0.0, 11.31], [3.77, 2.67, 12.57], [2.52, 1.78, 12.57], [2.52, 0.89, 13.82], [3.77, 0.0, 13.82], [3.77, 2.67, 15.08], [2.52, 1.78, 15.08], [2.52, 0.89, 16.34], [3.77, 0.0, 16.34], [3.77, 2.66, 17.61], [2.51, 1.78, 17.59], [2.51, 0.83, 18.85], [3.76, 10.66, 18.85], [3.71, 2.57, 20.16], [2.46, 1.82, 19.9], [3.77, 3.25, 6.66], [2.52, 1.2, 6.66], [3.77, 6.21, 7.57], [2.52, 5.36, 7.57], [2.52, 4.44, 8.8], [3.77, 3.56, 8.8], [3.77, 6.23, 10.05], [2.52, 5.34, 10.05], [2.52, 4.45, 11.31], [3.77, 3.56, 11.31], [3.77, 6.23, 12.57], [2.52, 5.34, 12.57], [2.52, 4.45, 13.82], [3.77, 3.56, 13.82], [3.77, 6.23, 15.08], [2.52, 5.34, 15.08], [2.52, 4.45, 16.34], [3.77, 3.56, 16.34], [3.78, 6.23, 17.59], [2.52, 5.34, 17.6], [2.53, 4.45, 18.88], [3.77, 3.57, 18.88], [3.84, 6.18, 19.92], [2.58, 5.43, 20.12], [3.77, 6.81, 6.66], [2.52, 4.76, 6.66], [3.77, 9.77, 7.57], [2.52, 8.91, 7.57], [2.52, 8.0, 8.8], [3.77, 7.12, 8.8], [3.77, 9.79, 10.05], [2.52, 8.9, 10.05], [2.52, 8.01, 11.31], [3.77, 7.12, 11.31], [3.77, 9.79, 12.57], [2.52, 8.9, 12.57], [2.52, 8.01, 13.82], [3.77, 7.12, 13.82], [3.77, 9.79, 15.08], [2.52, 8.9, 15.08], [2.52, 8.01, 16.34], [3.77, 7.12, 16.34], [3.77, 9.78, 17.59], [2.51, 8.9, 17.6], [2.52, 8.0, 18.86], [3.8, 7.18, 18.85], [3.77, 9.78, 20.1], [2.53, 8.84, 20.14], [3.77, 10.37, 6.66], [2.52, 8.31, 6.66], [3.42, 0.25, 39.42], [2.85, 1.7, 38.94], [0.4, 0.19, 39.26], [1.22, 2.07, 39.03], [3.73, 7.99, 37.83], [2.97, 9.86, 37.73], [0.43, 8.08, 37.66], [0.86, 9.77, 37.48], [0.86, 1.77, 36.24], [0.4, 0.06, 36.07], [2.99, 1.89, 36.01], [3.7, 10.63, 35.89], [1.19, 10.11, 34.66], [0.46, 8.17, 34.49], [2.92, 10.0, 34.47], [3.38, 8.31, 34.28], [3.38, 0.3, 33.07], [2.92, 1.99, 32.88], [0.46, 0.16, 32.86], [1.18, 2.1, 32.69], [3.7, 7.97, 31.46], [2.98, 9.91, 31.3], [0.41, 8.08, 31.28], [0.86, 9.77, 31.09], [0.86, 1.76, 29.88], [0.41, 0.07, 29.69], [2.98, 1.9, 29.67], [3.7, 10.64, 29.5], [1.18, 10.11, 28.28], [0.46, 8.17, 28.11], [2.92, 10.0, 28.09], [3.38, 8.31, 27.9], [3.38, 0.3, 26.69], [2.91, 1.98, 26.5], [0.48, 0.11, 26.44], [1.17, 2.04, 26.35], [3.71, 8.01, 25.08], [3.02, 9.94, 24.91], [0.41, 8.06, 24.87], [0.94, 9.73, 24.53], [0.94, 1.73, 23.58], [0.5, 0.09, 23.17], [3.02, 1.93, 23.22], [3.8, 10.67, 23.1], [1.38, 10.54, 21.56], [0.68, 7.56, 21.64], [3.03, 9.97, 21.8], [2.68, 8.26, 21.53], [3.42, 5.59, 39.42], [2.85, 7.04, 38.94], [0.4, 5.53, 39.26], [1.22, 7.41, 39.03], [3.73, 2.65, 37.83], [2.97, 4.52, 37.73], [0.43, 2.74, 37.66], [0.86, 4.44, 37.48], [0.86, 7.11, 36.24], [0.4, 5.4, 36.07], [2.99, 7.23, 36.01], [3.7, 5.29, 35.89], [1.19, 4.77, 34.66], [0.46, 2.83, 34.49], [2.92, 4.66, 34.47], [3.38, 2.97, 34.28], [3.38, 5.64, 33.07], [2.92, 7.33, 32.88], [0.46, 5.5, 32.86], [1.18, 7.44, 32.69], [3.7, 2.63, 31.46], [2.98, 4.57, 31.3], [0.41, 2.74, 31.28], [0.86, 4.43, 31.09], [0.86, 7.1, 29.88], [0.41, 5.41, 29.69], [2.98, 7.24, 29.67], [3.7, 5.3, 29.5], [1.18, 4.77, 28.28], [0.46, 2.83, 28.11], [2.92, 4.66, 28.09], [3.38, 2.97, 27.9], [3.38, 5.64, 26.69], [2.93, 7.34, 26.5], [0.44, 5.55, 26.54], [1.19, 7.49, 26.32], [3.69, 2.59, 25.07], [2.93, 4.55, 24.94], [0.4, 2.7, 24.97], [0.78, 4.4, 24.9], [0.84, 7.0, 23.59], [0.36, 5.33, 23.47], [2.93, 7.23, 23.3], [3.69, 5.34, 23.15], [1.22, 4.57, 22.26], [0.51, 2.81, 21.95], [2.82, 4.62, 21.83], [3.61, 3.12, 21.51]], "relaxed_positions_A": [[1.26, 2.65, 7.57], [5.03, 1.8, 7.57], [5.03, 0.89, 8.8], [1.26, 0.0, 8.8], [1.26, 2.67, 10.05], [0.0, 1.78, 10.05], [0.0, 0.89, 11.31], [1.26, 0.0, 11.31], [1.26, 2.67, 12.57], [0.0, 1.78, 12.57], [0.0, 0.89, 13.82], [1.26, 0.0, 13.82], [1.26, 2.67, 15.08], [0.0, 1.78, 15.08], [0.0, 0.89, 16.34], [1.26, 0.0, 16.34], [1.26, 2.66, 17.6], [5.03, 1.77, 17.59], [5.01, 0.83, 18.86], [1.25, 10.66, 18.89], [1.23, 2.53, 20.01], [5.01, 1.82, 19.93], [1.26, 3.25, 6.66], [5.03, 1.2, 6.66], [1.26, 6.21, 7.57], [5.03, 5.36, 7.57], [5.03, 4.44, 8.8], [1.26, 3.56, 8.8], [1.26, 6.23, 10.05], [0.0, 5.34, 10.05], [0.0, 4.45, 11.31], [1.26, 3.56, 11.31], [1.26, 6.23, 12.57], [0.0, 5.34, 12.57], [0.0, 4.45, 13.82], [1.26, 3.56, 13.82], [1.26, 6.23, 15.08], [0.0, 5.34, 15.08], [0.0, 4.45, 16.34], [1.26, 3.56, 16.34], [1.26, 6.23, 17.59], [5.04, 5.34, 17.6], [0.01, 4.41, 18.91], [1.26, 3.58, 18.88], [1.29, 6.18, 19.97], [0.04, 5.48, 19.96], [1.26, 6.81, 6.66], [5.03, 4.76, 6.66], [1.26, 9.77, 7.57], [5.03, 8.91, 7.57], [5.03, 8.0, 8.8], [1.26, 7.12, 8.8], [1.26, 9.79, 10.05], [0.0, 8.9, 10.05], [0.0, 8.01, 11.31], [1.26, 7.12, 11.31], [1.26, 9.79, 12.57], [0.0, 8.9, 12.57], [0.0, 8.01, 13.82], [1.26, 7.12, 13.82], [1.26, 9.79, 15.08], [0.0, 8.9, 15.08], [0.0, 8.01, 16.34], [1.26, 7.12, 16.34], [1.25, 9.78, 17.61], [0.0, 8.9, 17.59], [0.02, 8.05, 18.86], [1.27, 7.17, 18.85], [1.22, 9.78, 20.19], [5.02, 8.92, 20.14], [1.26, 10.37, 6.66], [5.03, 8.31, 6.66], [3.77, 2.65, 7.57], [2.52, 1.8, 7.57], [2.52, 0.89, 8.8], [3.77, 0.0, 8.8], [3.77, 2.67, 10.05], [2.52, 1.78, 10.05], [2.52, 0.89, 11.31], [3.77, 0.0, 11.31], [3.77, 2.67, 12.57], [2.52, 1.78, 12.57], [2.52, 0.89, 13.82], [3.77, 0.0, 13.82], [3.77, 2.67, 15.08], [2.52, 1.78, 15.08], [2.52, 0.89, 16.34], [3.77, 0.0, 16.34], [3.77, 2.66, 17.61], [2.51, 1.78, 17.59], [2.5, 0.83, 18.85], [3.76, 10.65, 18.86], [3.71, 2.58, 20.16], [2.46, 1.82, 19.91], [3.77, 3.25, 6.66], [2.52, 1.2, 6.66], [3.77, 6.21, 7.57], [2.52, 5.36, 7.57], [2.52, 4.44, 8.8], [3.77, 3.56, 8.8], [3.77, 6.23, 10.05], [2.52, 5.34, 10.05], [2.52, 4.45, 11.31], [3.77, 3.56, 11.31], [3.77, 6.23, 12.57], [2.52, 5.34, 12.57], [2.52, 4.45, 13.82], [3.77, 3.56, 13.82], [3.77, 6.23, 15.08], [2.52, 5.34, 15.08], [2.52, 4.45, 16.34], [3.77, 3.56, 16.34], [3.78, 6.23, 17.59], [2.52, 5.34, 17.6], [2.53, 4.44, 18.88], [3.77, 3.56, 18.88], [3.84, 6.19, 19.93], [2.59, 5.41, 20.1], [3.77, 6.81, 6.66], [2.52, 4.76, 6.66], [3.77, 9.77, 7.57], [2.52, 8.91, 7.57], [2.52, 8.0, 8.8], [3.77, 7.12, 8.8], [3.77, 9.79, 10.05], [2.52, 8.9, 10.05], [2.52, 8.01, 11.31], [3.77, 7.12, 11.31], [3.77, 9.79, 12.57], [2.52, 8.9, 12.57], [2.52, 8.01, 13.82], [3.77, 7.12, 13.82], [3.77, 9.79, 15.08], [2.52, 8.9, 15.08], [2.52, 8.01, 16.34], [3.77, 7.12, 16.34], [3.77, 9.78, 17.59], [2.52, 8.9, 17.6], [2.52, 8.01, 18.87], [3.8, 7.19, 18.85], [3.77, 9.78, 20.1], [2.52, 8.86, 20.14], [3.77, 10.37, 6.66], [2.52, 8.31, 6.66], [3.42, 0.3, 39.46], [2.85, 1.75, 38.98], [0.4, 0.24, 39.3], [1.23, 2.12, 39.07], [3.73, 8.03, 37.87], [2.97, 9.91, 37.77], [0.43, 8.13, 37.7], [0.86, 9.82, 37.52], [0.86, 1.81, 36.28], [0.4, 0.11, 36.12], [2.99, 1.94, 36.05], [3.7, 10.67, 35.93], [1.19, 10.15, 34.7], [0.46, 8.22, 34.53], [2.92, 10.05, 34.51], [3.38, 8.35, 34.32], [3.38, 0.35, 33.11], [2.92, 2.04, 32.92], [0.46, 0.21, 32.9], [1.18, 2.15, 32.73], [3.7, 8.02, 31.5], [2.98, 9.95, 31.34], [0.41, 8.12, 31.32], [0.86, 9.82, 31.13], [0.86, 1.81, 29.92], [0.41, 0.12, 29.73], [2.98, 1.94, 29.71], [3.7, 10.68, 29.54], [1.19, 10.16, 28.32], [0.46, 8.22, 28.15], [2.92, 10.05, 28.13], [3.38, 8.35, 27.94], [3.38, 0.35, 26.73], [2.91, 2.03, 26.54], [0.48, 0.16, 26.48], [1.18, 2.08, 26.39], [3.71, 8.06, 25.11], [3.01, 9.99, 24.93], [0.41, 8.12, 24.91], [0.94, 9.79, 24.56], [0.93, 1.78, 23.59], [0.49, 0.14, 23.19], [3.02, 1.97, 23.25], [3.79, 10.71, 23.11], [1.36, 10.58, 21.56], [0.64, 7.6, 21.68], [3.03, 10.0, 21.79], [2.66, 8.28, 21.55], [3.42, 5.63, 39.46], [2.85, 7.09, 38.98], [0.4, 5.57, 39.3], [1.23, 7.45, 39.07], [3.73, 2.69, 37.87], [2.97, 4.57, 37.77], [0.43, 2.79, 37.7], [0.86, 4.48, 37.52], [0.86, 7.15, 36.28], [0.4, 5.45, 36.12], [2.99, 7.27, 36.05], [3.7, 5.34, 35.93], [1.19, 4.81, 34.7], [0.46, 2.88, 34.53], [2.92, 4.71, 34.51], [3.38, 3.01, 34.32], [3.38, 5.69, 33.11], [2.92, 7.38, 32.92], [0.46, 5.55, 32.9], [1.18, 7.49, 32.73], [3.7, 2.68, 31.5], [2.98, 4.61, 31.34], [0.41, 2.78, 31.32], [0.86, 4.48, 31.13], [0.86, 7.15, 29.92], [0.41, 5.45, 29.73], [2.98, 7.28, 29.71], [3.7, 5.35, 29.54], [1.19, 4.82, 28.32], [0.46, 2.88, 28.15], [2.92, 4.71, 28.13], [3.38, 3.01, 27.94], [3.38, 5.69, 26.73], [2.93, 7.39, 26.53], [0.44, 5.59, 26.58], [1.19, 7.54, 26.35], [3.68, 2.63, 25.1], [2.94, 4.6, 24.96], [0.4, 2.74, 25.01], [0.79, 4.44, 24.94], [0.85, 7.06, 23.63], [0.39, 5.38, 23.52], [2.93, 7.26, 23.31], [3.72, 5.37, 23.17], [1.27, 4.66, 22.33], [0.53, 2.92, 21.97], [2.85, 4.65, 21.83], [3.63, 3.14, 21.53]], "largest_force_eV_per_A": 0.095}, "spins_of_the_dangling_bonds": ["from a start with alternating spins, and in our DFT code's spheres, the 12 atoms with dangling bonds on C's joining face keep 0.26 µB, of both signs, when it's bare, and 0.00 to 0.23 µB, of both signs, in the joined cell", "spin on the dangling bonds of its joining face lowers C's bare slab by 0.31 J/m², once it's relaxed again", "starting the dangling bonds with spin lowers the joined cell by 0.12 J/m², once it's relaxed again"], "notes_on_the_results": {"warnings": ["Alone, the slab of C has states deep in its gap, as a face that isn't fully reconstructed does. Its bare levels, the dipole and the work may therefore be far from a real surface's, and so may the line-up where the crystals hardly bond.", "The dangling bonds' spins were started only in the collinear ways that the method names, on structures that were found without them. r²SCAN often favours magnetism too much, and the real face may have none."]}, "run_times": ["structure search with the learned potential PET-MAD and D3 (240 atoms): 865 s on 16 vCPUs (Intel Xeon).", "r²SCAN+rVV10 potentials and edges of a bulk crystal in our DFT code, 2 runs (2 to 16 atoms): 6 to 7 s each on 16 vCPUs (AMD EPYC).", "HSE06 band edges of a bulk crystal in our DFT code, 2 runs (2 to 16 atoms): 4 to 16 s each on 16 vCPUs (AMD EPYC).", "r²SCAN+rVV10 relaxation of a slab in our DFT code, 6 runs (96 to 240 atoms): 50 to 1,088 s each on 16 vCPUs (AMD EPYC, Intel Xeon).", "r²SCAN+rVV10 single point of a slab in our DFT code, 5 runs (96 to 240 atoms): 23 to 136 s each on 16 vCPUs (AMD EPYC, Intel Xeon).", "r²SCAN+rVV10 single point of a slab, from further starts of its spins, in our DFT code, 6 runs (144 to 240 atoms): 53 to 247 s each on 16 vCPUs (AMD EPYC, Intel Xeon).", "r²SCAN+rVV10 relaxation of a slab, from further starts of its spins, in our DFT code, 3 runs (144 to 240 atoms): 459 to 2,495 s each on 16 vCPUs (AMD EPYC, Intel Xeon).", "HSE06 band edges of C, at listed points and over the zone, in our DFT code (2 atoms): 6 s on 16 vCPUs (AMD EPYC).", "HSE06 band edges of MgSiN₂, at listed points and over the zone, in our DFT code (16 atoms): 18 s on 16 vCPUs (AMD EPYC)."]}